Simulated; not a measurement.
{"formula": "BaBi2F12", "space_group": "P1", "property": "infrared spectrum", "method": {"name": "r²SCAN+rVV10, from the harmonic vibrations at Γ and the Born charges, with the response to a field in r²SCAN", "program": "dft", "known_error": "In our tests of r²SCAN on 200 measured infrared and Raman lines of 41 crystals, half of the frequencies were within 1.6% and nine in ten within 7%, soft ones worst, but no intensity was compared with a measurement."}, "notes": ["By symmetry, the optical modes are 42A, seen in both Raman and infrared spectra.", "Only a few kinds of bond are examined in naming a mode's motion, so it may also stretch others.", "The lines are at their harmonic, transverse frequencies. Stability away from Γ wasn't calculated. Intensities are areas, averaged over directions and for a mole of the formula as it's written. A relative one has the largest as 100. Only the main shares of the kinetic energy are given.", "r²SCAN can greatly overstate the polar distortion of a salt of Pb or Bi, and the frequencies and the static permittivity may then be well off.", "The values leave out spin–orbit coupling.", "The remaining notes are on the crystal's structure and ground state.", "The gap of a halide in r²SCAN+rVV10 is typically 25 to 35% too narrow, by our tests."], "caution": "The crystal's structure or ground state is in some doubt; see the notes after the results.", "structure": {"cell": {"a": 5.146, "b": 5.701, "c": 9.095, "alpha": 96.28, "beta": 106.34, "gamma": 111.84}, "sites": [["Ba", "1a", 0, 0, 0], ["Bi", "1a", 0.1067, 0.4626, 0.6428], ["Bi", "1a", 0.4052, 0.6824, 0.2594], ["F", "1a", 0.0565, 0.5324, 0.0448], ["F", "1a", -0.0374, 0.7095, 0.7344], ["F", "1a", 0.1571, 0.3484, 0.299], ["F", "1a", 0.1838, 0.8957, 0.2893], ["F", "1a", 0.3108, 0.242, 0.6054], ["F", "1a", 0.3335, 0.7332, 0.5474], ["F", "1a", 0.4583, 0.6444, 0.8506], ["F", "1a", 0.5497, 0.4571, 0.1471], ["F", "1a", 0.5759, -0.0472, 0.1396], ["F", "1a", 0.7801, 0.8366, 0.4402], ["F", "1a", 0.7436, 0.3163, 0.4512], ["F", "1a", 0.9037, 0.206, 0.7565]], "relaxed_in": "r²SCAN+rVV10", "starting_structure": "a guess, made by putting other elements into another crystal's structure, and relaxing or resizing it with learned potentials"}, "values": {"infrared_active_lines": 42, "strongest_line_cm-1": 519, "its_intensity_km_per_mol": 282, "total_intensity_km_per_mol": 2417, "highest_polar_longitudinal_frequency_cm-1": 613, "lines": [{"frequency_cm-1": 41, "symmetry": "A", "relative_intensity": 2, "raman_active": true, "kinetic_energy": "F 53%, Bi 41%", "motion": "shifts BiF₆ groups"}, {"frequency_cm-1": 54, "symmetry": "A", "relative_intensity": 4, "raman_active": true, "kinetic_energy": "Bi 51%, F 36%", "motion": "shifts BiF₆ groups"}, {"frequency_cm-1": 62, "symmetry": "A", "relative_intensity": 2, "raman_active": true, "kinetic_energy": "F 65%, Bi 34%"}, {"frequency_cm-1": 75, "symmetry": "A", "relative_intensity": 7, "raman_active": true, "kinetic_energy": "Ba 41%, F 38%, Bi 21%"}, {"frequency_cm-1": 78, "symmetry": "A", "relative_intensity": 3, "raman_active": true, "kinetic_energy": "Bi 53%, F 44%", "motion": "shifts BiF₆ groups"}, {"frequency_cm-1": 81, "symmetry": "A", "relative_intensity": 9, "raman_active": true, "kinetic_energy": "F 82%", "motion": "turns BiF₆ groups"}, {"frequency_cm-1": 83, "symmetry": "A", "relative_intensity": 28, "raman_active": true, "kinetic_energy": "F 69%, Ba 27%", "motion": "turns BiF₆ groups"}, {"frequency_cm-1": 92, "symmetry": "A", "relative_intensity": 8, "raman_active": true, "kinetic_energy": "F 66%, Ba 25%", "motion": "turns BiF₆ groups"}, {"frequency_cm-1": 98, "symmetry": "A", "relative_intensity": 20, "raman_active": true, "kinetic_energy": "Ba 55%, F 37%"}, {"frequency_cm-1": 117, "symmetry": "A", "relative_intensity": 9, "raman_active": true, "kinetic_energy": "F 83%", "motion": "bends BiF₆ groups"}, {"frequency_cm-1": 119, "symmetry": "A", "relative_intensity": 4, "raman_active": true, "kinetic_energy": "F 85%", "motion": "turns BiF₆ groups"}, {"frequency_cm-1": 133, "symmetry": "A", "relative_intensity": 6, "raman_active": true, "kinetic_energy": "F 93%", "motion": "turns BiF₆ groups"}, {"frequency_cm-1": 147, "symmetry": "A", "relative_intensity": 15, "raman_active": true, "kinetic_energy": "F 88%", "motion": "bends BiF₆ groups"}, {"frequency_cm-1": 150, "symmetry": "A", "relative_intensity": 17, "raman_active": true, "kinetic_energy": "F 91%", "motion": "bends BiF₆ groups"}, {"frequency_cm-1": 155, "symmetry": "A", "relative_intensity": 2, "raman_active": true, "kinetic_energy": "F 82%"}, {"frequency_cm-1": 168, "symmetry": "A", "relative_intensity": 4, "raman_active": true, "kinetic_energy": "F 89%", "motion": "bends BiF₆ groups"}, {"frequency_cm-1": 178, "symmetry": "A", "relative_intensity": 1, "raman_active": true, "kinetic_energy": "F 93%", "motion": "bends BiF₆ groups"}, {"frequency_cm-1": 190, "symmetry": "A", "relative_intensity": 41, "raman_active": true, "kinetic_energy": "F 81%, Bi 16%", "motion": "bends BiF₆ groups"}, {"frequency_cm-1": 196, "symmetry": "A", "relative_intensity": 7, "raman_active": true, "kinetic_energy": "F 90%", "motion": "bends BiF₆ groups"}, {"frequency_cm-1": 204, "symmetry": "A", "relative_intensity": 61, "raman_active": true, "kinetic_energy": "F 83%, Bi 17%", "motion": "bends BiF₆ groups"}, {"frequency_cm-1": 210, "symmetry": "A", "relative_intensity": 38, "raman_active": true, "kinetic_energy": "F 84%, Bi 15%", "motion": "bends BiF₆ groups"}, {"frequency_cm-1": 215, "symmetry": "A", "relative_intensity": 30, "raman_active": true, "kinetic_energy": "F 88%", "motion": "bends BiF₆ groups"}, {"frequency_cm-1": 226, "symmetry": "A", "relative_intensity": 4, "raman_active": true, "kinetic_energy": "F 94%", "motion": "bends BiF₆ groups"}, {"frequency_cm-1": 234, "symmetry": "A", "relative_intensity": 1, "raman_active": true, "kinetic_energy": "F 97%", "motion": "bends BiF₆ groups"}, {"frequency_cm-1": 237, "symmetry": "A", "relative_intensity": 4, "raman_active": true, "kinetic_energy": "F 96%", "motion": "bends BiF₆ groups"}, {"frequency_cm-1": 247, "symmetry": "A", "relative_intensity": 11, "raman_active": true, "kinetic_energy": "F 97%", "motion": "bends BiF₆ groups"}, {"frequency_cm-1": 261, "symmetry": "A", "relative_intensity": 0, "raman_active": true, "kinetic_energy": "F 99%", "motion": "bends BiF₆ groups"}, {"frequency_cm-1": 272, "symmetry": "A", "relative_intensity": 2, "raman_active": true, "kinetic_energy": "F 97%", "motion": "bends BiF₆ groups"}, {"frequency_cm-1": 283, "symmetry": "A", "relative_intensity": 38, "raman_active": true, "kinetic_energy": "F 95%", "motion": "bends BiF₆ groups"}, {"frequency_cm-1": 291, "symmetry": "A", "relative_intensity": 5, "raman_active": true, "kinetic_energy": "F 97%", "motion": "bends BiF₆ groups"}, {"frequency_cm-1": 454, "symmetry": "A", "relative_intensity": 13, "raman_active": true, "kinetic_energy": "F 97%", "motion": "stretches Bi–F antisymmetrically"}, {"frequency_cm-1": 469, "symmetry": "A", "relative_intensity": 38, "raman_active": true, "kinetic_energy": "F 97%", "motion": "stretches Bi–F antisymmetrically"}, {"frequency_cm-1": 481, "symmetry": "A", "relative_intensity": 34, "raman_active": true, "kinetic_energy": "F 98%", "motion": "stretches Bi–F antisymmetrically"}, {"frequency_cm-1": 490, "symmetry": "A", "relative_intensity": 38, "raman_active": true, "kinetic_energy": "F 98%", "motion": "stretches Bi–F antisymmetrically"}, {"frequency_cm-1": 519, "symmetry": "A", "relative_intensity": 100, "raman_active": true, "kinetic_energy": "F 94%", "motion": "stretches Bi–F"}, {"frequency_cm-1": 542, "symmetry": "A", "relative_intensity": 31, "raman_active": true, "kinetic_energy": "F 90%", "motion": "stretches Bi–F antisymmetrically"}, {"frequency_cm-1": 550, "symmetry": "A", "relative_intensity": 30, "raman_active": true, "kinetic_energy": "F 94%", "motion": "stretches Bi–F"}, {"frequency_cm-1": 553, "symmetry": "A", "relative_intensity": 68, "raman_active": true, "kinetic_energy": "F 89%", "motion": "stretches Bi–F antisymmetrically"}, {"frequency_cm-1": 562, "symmetry": "A", "relative_intensity": 26, "raman_active": true, "kinetic_energy": "F 96%", "motion": "stretches Bi–F"}, {"frequency_cm-1": 576, "symmetry": "A", "relative_intensity": 36, "raman_active": true, "kinetic_energy": "F 91%", "motion": "stretches Bi–F antisymmetrically"}, {"frequency_cm-1": 582, "symmetry": "A", "relative_intensity": 36, "raman_active": true, "kinetic_energy": "F 91%", "motion": "stretches Bi–F antisymmetrically"}, {"frequency_cm-1": 603, "symmetry": "A", "relative_intensity": 23, "raman_active": true, "kinetic_energy": "F 90%", "motion": "stretches Bi–F antisymmetrically"}]}, "ground_state": {"method": "r²SCAN+rVV10", "program": "dft", "energy_above_hull_meV_per_atom": 38, "magnetic_order": "none"}, "notes_on_the_results": {"notes": ["The Born charges, as means over directions and each element's atoms, are 2.78 for Ba, 4.06 for Bi and −0.91 for F. A line's dipole needn't follow from the mean Born charges, since their principal values run from −1.84 to −0.55 for F.", "The remaining notes are on the crystal's structure and ground state.", "The crystal's relaxation moved far from the starting structure.", "The crystal lies 38 meV per atom above another structure of this formula, one built by analogy with a form of AgBi₂F₁₂, in space group P-1."]}, "run_times": {"this_property": ["r²SCAN+rVV10 finite-difference Γ-point phonons with their ground state (15 atoms, 48 k-points): 8.3 min on 16 vCPUs (Intel Xeon).", "r²SCAN DFPT permittivity and Born charges with their ground state (15 atoms, 48 k-points, further k-points of its own for the field's response): 43 s on 16 vCPUs (Intel Xeon).", "Together these used 2.4 vCPU-hours."]}}